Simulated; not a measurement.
{"material": "C2/c BiVO₄(110) on P-3m1 SnS₂(0001)", "family": "junctions of semiconductors and insulators", "design": {"substrate": "SnS2", "film": "BiVO4", "fit": 1}, "method": "One abrupt interface between two stoichiometric slabs in vacuum, at 0 K, with the film strained to the substrate. Indices are on the axes of each space group's standard setting. Each crystal was relaxed beforehand in r²SCAN+rVV10 in VASP. The learned potential PET-MAD ranked its faces and endings, and with D3 chose the arrangement, and but for magnetic metals and some other magnets set the film's thinning and inner displacements and each slab's far face, which DFT holds as they are. r²SCAN+rVV10 in our DFT code (PAW, 480 eV, dipole correction) relaxed up to 6 Å on each side of the interface, and the same atoms of each slab alone, for up to three pairs of endings. The values are those of the pair with the highest work of separation less the cost of its two cuts, which is the potential's less what the bare slabs gain in DFT. Band edges are those of the unstrained bulk crystals in HSE06, plus any spin–orbit shift from r²SCAN in VASP, lined up by the atoms' potentials in each slab's middle, and followed to the interface along any field there.", "check_against_measurements": {"summary": "The valence offsets were compared with published measurements on 103 pairs, whatever face was measured, and the conduction offsets on 40, many of them derived from measured gaps. They were 0.91 and 0.93 eV off (root mean square). Half of the valence offsets were within 0.38 eV, but 19 missed by over 1 eV, and the worst by 3.9 eV. Sorted afterwards, those with a face that is said to be made neutral by a partly filled plane, or with a warning of a field, did no better than predicting no change, and those with a gap of over 6 eV were about 1.2 eV off. The work and the dipole are unchecked. About a fifth of the library was added after this comparison: most of its magnets, ordered alloys and semimetals, every crystal of over 24 atoms, and those with Pr, Nd or a noble gas.", "properties": {"valence offset": {"bar": "missed, with a mean error in a change of 0.92 eV, against a bar of 0.35 and 1.76 for predicting no change", "least_change_taken_as_resolved": "0.95 eV"}, "conduction offset": {"bar": "missed, with a mean error in a change of 0.70 eV, against a bar of 0.35 and 1.42 for predicting no change", "least_change_taken_as_resolved": "0.95 eV"}}}, "warnings": ["Nothing tests how far the two crystals would react in time, or whether this interface could be grown. Other faces, endings or oxygen contents can give very different values."], "caution": "Some of these results are doubtful; see the notes after them.", "substrate": {"formula": "SnS2", "space_group": "P-3m1", "lattice_lengths_A": [3.664, 3.664, 5.928], "face": "(0001)", "cells_in_the_ending": 1, "outer_planes_before_relaxing": "S, Sn at 1.5 Å, S at 2.9 Å", "on_the_relaxed_bare_face": "each element's outermost atom lies at a depth of 0.0 Å for S and 1.5 Å for Sn", "hse06_gap_eV": 2.28, "r2scan_rvv10_gap_without_spin_orbit_coupling_eV": 1.69, "spin_orbit_coupling_included": true, "bare_ionisation_energy_eV": 7.31, "bare_electron_affinity_eV": 5.03}, "film": {"formula": "BiVO4", "space_group": "C2/c", "lattice_lengths_A": [7.231, 11.564, 5.11], "face": "(110)", "cells_in_the_ending": 1, "outer_planes_before_relaxing": "BiO, O at 0.4 Å, O at 0.8 Å, VO at 1.3 Å", "on_the_relaxed_bare_face": "each element's outermost atom lies at a depth of 0.0 Å for O, 0.3 Å for Bi and 1.1 Å for V", "note": "The lattice lengths are the unstrained crystal's, and the bare levels the strained film's.", "hse06_gap_eV": 3.14, "r2scan_rvv10_gap_without_spin_orbit_coupling_eV": 2.34, "spin_orbit_coupling_included": true, "bare_ionisation_energy_eV": 6.61, "bare_electron_affinity_eV": 3.47}, "fit": "3 cells of BiVO₄(110) on 8 of SnS₂(0001), with [1-1-2] along [5-4-10], in 93.0 Å² and 240 atoms; the film is strained by +0.4% and −4.4% in the plane and +3.0% along its normal", "values": {"valence_offset_eV": 0.73, "conduction_offset_eV": 1.59, "work_of_separation_J_per_m2": 0.25, "shortest_distance_across_A": 3.0, "interface_dipole_eV": 0.03, "alignment": "staggered (type II), with the lower conduction edge in SnS₂ and the higher valence edge in BiVO₄"}, "standard_errors": {}, "definitions": {"valence_offset_eV": "The film's valence edge less the substrate's.", "conduction_offset_eV": "The film's conduction edge less the substrate's.", "work_of_separation_J_per_m2": "The energy to part the interface into two relaxed slabs, with the film still strained.", "shortest_distance_across_A": "The shortest distance between an atom of the substrate and one of the film.", "interface_dipole_eV": "How far joining raises the film's levels against the substrate's, from where a common vacuum level puts them."}, "search": ["the learned potential PET-MAD, with D3's dispersion, relaxed 32 placings, and has a work of separation of 0.32 J/m² for this one", "SnS₂ ends, before relaxing and in one cell of its face, in S, Sn at 1.5 Å, S at 2.9 Å", "BiVO₄ ends, before relaxing and in one cell of its face, in BiO, O at 0.4 Å, O at 0.8 Å, VO at 1.3 Å"], "other_endings": [], "bonding": "shortest distance across 3.00 Å (O–S, the film's atom first); contacts within 1.17 times their covalent radii and 0.7 Å of both atoms' shortest: none", "structure": {"cell_A": [[-1.832, 9.519, 0.0], [-9.16, -3.173, 0.0], [0.0, 0.0, 56.0]], "symbols": "S Sn S S Sn S S Sn S S Sn S S Sn S S Sn S S Sn S S Sn S S Sn S S Sn S S Sn S S Sn S S Sn S S Sn S S Sn S S Sn S S Sn S S Sn S S Sn S S Sn S S Sn S S Sn S S Sn S S Sn S S Sn S S Sn S S Sn S S Sn S S Sn S S Sn S S Sn S S Sn S Bi O O O V O O V O O O Bi Bi O O O V O O V O O O Bi Bi O O O V O O V O O O Bi Bi O O O V O O V O O O Bi Bi O O O V O O V O O O Bi Bi O O O V O O V O O O Bi Bi O O O V O O V O O O Bi Bi O O O V O O V O O O Bi Bi O O O V O O V O O O Bi Bi O O O V O O V O O O Bi Bi O O O V O O V O O O Bi Bi O O O V O O V O O O Bi", "substrate_atoms": 96, "positions_from_the_learned_potential_A": [[-5.49, 1.06, 7.2], [-7.33, 0.0, 8.67], [-7.33, 2.12, 10.13], [-5.5, 1.06, 13.13], [-7.33, -0.0, 14.59], [-7.33, 2.12, 16.05], [-5.5, 1.06, 19.05], [-7.33, -0.0, 20.52], [-7.33, 2.12, 21.98], [-5.47, 1.04, 25.0], [-7.33, -0.0, 26.43], [-7.33, 2.11, 27.89], [-7.33, 4.23, 7.2], [-9.16, 3.18, 8.67], [-9.16, 5.29, 10.13], [-7.33, 4.23, 13.13], [-9.16, 3.17, 14.59], [-9.16, 5.29, 16.05], [-7.33, 4.23, 19.05], [-9.16, 3.17, 20.52], [-9.16, 5.29, 21.98], [-7.32, 4.23, 24.95], [-9.17, 3.16, 26.37], [-9.16, 5.26, 27.85], [-1.83, 1.06, 7.2], [-3.66, 0.0, 8.67], [-3.66, 2.12, 10.13], [-1.83, 1.06, 13.13], [-3.66, -0.0, 14.59], [-3.66, 2.12, 16.05], [-1.83, 1.06, 19.05], [-3.66, -0.0, 20.52], [-3.66, 2.12, 21.98], [-1.85, 1.06, 24.99], [-3.65, 0.0, 26.49], [-3.66, 2.15, 27.92], [-3.66, 4.23, 7.2], [-5.49, 3.18, 8.67], [-5.5, 5.29, 10.13], [-3.66, 4.23, 13.13], [-5.5, 3.17, 14.59], [-5.5, 5.29, 16.05], [-3.66, 4.23, 19.05], [-5.5, 3.17, 20.52], [-5.5, 5.29, 21.98], [-3.66, 4.22, 24.95], [-5.49, 3.17, 26.42], [-5.49, 5.28, 27.89], [-5.49, 7.41, 7.2], [-7.33, 6.35, 8.67], [-5.5, -1.05, 10.13], [-5.5, 7.4, 13.13], [-7.33, 6.35, 14.59], [-5.5, -1.06, 16.05], [-5.5, 7.4, 19.05], [-7.33, 6.35, 20.52], [-5.5, -1.06, 21.98], [-5.5, 7.42, 24.99], [-7.32, 6.33, 26.41], [-5.5, -1.09, 27.91], [-7.33, -2.11, 7.2], [-9.16, -3.17, 8.67], [-9.16, -1.05, 10.13], [-7.33, -2.12, 13.13], [0.0, 0.0, 14.59], [-9.16, -1.06, 16.05], [-7.33, -2.12, 19.05], [0.0, 0.0, 20.52], [-9.16, -1.06, 21.98], [-7.32, -2.12, 24.97], [-0.01, 0.0, 26.41], [-9.15, -1.06, 27.91], [-9.16, 1.06, 7.2], [-1.83, 3.18, 8.67], [-1.83, 5.29, 10.13], [-9.16, 1.06, 13.13], [-1.83, 3.17, 14.59], [-1.83, 5.29, 16.05], [-9.16, 1.06, 19.05], [-1.83, 3.17, 20.52], [-1.83, 5.29, 21.98], [-9.16, 1.04, 24.96], [-1.83, 3.18, 26.43], [-1.84, 5.31, 27.87], [-1.83, 7.41, 7.2], [-3.66, 6.35, 8.67], [-3.66, 8.46, 10.13], [-1.83, 7.4, 13.13], [-3.66, 6.35, 14.59], [-3.66, 8.46, 16.05], [-1.83, 7.4, 19.05], [-3.66, 6.35, 20.52], [-3.66, 8.46, 21.98], [-1.84, 7.41, 24.94], [-3.66, 6.34, 26.4], [-3.64, 8.45, 27.92], [-10.17, 2.15, 48.52], [-3.39, 4.89, 48.8], [-1.85, -0.5, 48.36], [-1.59, 2.1, 47.81], [-2.14, 8.77, 47.7], [-1.93, 7.03, 47.34], [-1.58, 4.53, 46.61], [-1.33, 2.81, 46.3], [-0.08, 0.05, 46.18], [-4.08, 7.97, 45.52], [-9.17, 3.19, 45.24], [-2.49, 6.27, 45.24], [-8.42, 1.28, 43.86], [-1.6, 4.4, 43.79], [-1.79, 8.04, 43.56], [-3.91, 6.41, 43.07], [-2.74, 3.68, 42.74], [-9.15, 3.06, 42.44], [-8.99, 0.34, 41.82], [-3.8, 7.13, 41.52], [-2.64, 4.4, 41.19], [-2.31, 7.0, 40.7], [-4.93, 6.39, 40.44], [-9.74, 2.09, 40.36], [-1.72, 8.73, 39.08], [-8.98, 0.21, 38.99], [-9.15, 3.83, 38.74], [-2.1, 5.37, 38.25], [-0.94, 2.64, 37.92], [-4.91, 6.26, 37.62], [-2.31, 7.77, 37.0], [-2.0, 6.09, 36.7], [-0.84, 3.36, 36.37], [-9.65, 2.8, 35.94], [-3.13, 5.36, 35.63], [-1.2, 0.02, 35.56], [-2.26, 3.48, 34.2], [-2.29, 7.64, 34.2], [-0.65, 1.78, 33.92], [-9.53, 1.26, 33.42], [-3.4, 6.95, 33.13], [-3.12, 5.24, 32.82], [-9.55, 3.77, 32.12], [-9.27, 2.02, 31.86], [-3.17, 7.67, 31.63], [-1.04, 0.74, 31.12], [-1.22, 4.72, 30.75], [-10.44, 5.48, 30.91], [-3.46, 1.09, 48.52], [-5.83, 0.66, 48.8], [-6.13, 4.79, 48.36], [-5.86, 7.39, 47.81], [-4.58, 4.54, 47.7], [-4.38, 2.8, 47.34], [-4.02, 0.3, 46.61], [-5.6, 8.09, 46.3], [-4.35, 5.34, 46.18], [-6.52, 3.74, 45.52], [-2.45, 2.13, 45.24], [-4.93, 2.04, 45.24], [-1.71, 0.23, 43.86], [-4.04, 0.17, 43.79], [-4.24, 3.81, 43.56], [-6.35, 2.18, 43.07], [-5.19, -0.55, 42.74], [-2.43, 2.01, 42.44], [-2.27, -0.71, 41.82], [-6.25, 2.9, 41.52], [-5.09, 0.17, 41.19], [-4.75, 2.77, 40.7], [-7.37, 2.16, 40.44], [-3.02, 1.04, 40.36], [-4.16, 4.5, 39.08], [-4.09, 8.67, 38.99], [-2.44, 2.77, 38.74], [-4.55, 1.14, 38.25], [-5.22, 7.93, 37.92], [-7.35, 2.03, 37.62], [-4.75, 3.54, 37.0], [-4.45, 1.86, 36.7], [-3.29, -0.87, 36.37], [-2.94, 1.73, 35.93], [-5.58, 1.14, 35.64], [-5.48, 5.31, 35.56], [-4.7, -0.73, 34.21], [-4.75, 3.42, 34.18], [-4.93, 7.07, 33.92], [-2.81, 0.19, 33.33], [-5.86, 2.73, 33.11], [-5.54, 1.03, 32.84], [-2.82, 2.7, 32.09], [-2.59, 0.96, 31.78], [-5.58, 3.45, 31.6], [-5.29, 6.05, 31.16], [-3.75, 0.53, 30.68], [-3.72, 4.42, 30.9], [-7.73, 6.38, 48.52], [-10.11, 5.95, 48.8], [-8.57, 0.56, 48.36], [-8.3, 3.16, 47.81], [-7.03, 0.31, 47.7], [-6.82, -1.43, 47.34], [-8.29, 5.58, 46.61], [-8.05, 3.86, 46.3], [-6.8, 1.11, 46.18], [-8.96, -0.49, 45.52], [-6.73, 7.42, 45.24], [-7.38, -2.19, 45.24], [-5.98, 5.51, 43.86], [-8.31, 5.46, 43.79], [-6.68, -0.42, 43.56], [-8.79, -2.05, 43.07], [-9.46, 4.74, 42.74], [-6.71, 7.29, 42.44], [-6.55, 4.57, 41.82], [-8.69, -1.33, 41.52], [-9.36, 5.46, 41.19], [-7.19, -1.46, 40.7], [-0.65, 1.11, 40.44], [-7.3, 6.32, 40.36], [-6.6, 0.27, 39.08], [-6.53, 4.44, 38.99], [-4.88, -1.46, 38.74], [-8.82, 6.43, 38.25], [-7.66, 3.7, 37.92], [-0.63, 0.97, 37.62], [-7.19, -0.69, 37.0], [-6.89, -2.37, 36.7], [-7.56, 4.42, 36.37], [-7.22, 7.02, 35.93], [-9.86, 6.43, 35.63], [-7.93, 1.09, 35.55], [-8.97, 4.56, 34.2], [-7.17, -0.8, 34.19], [-7.37, 2.85, 33.93], [-7.09, 5.48, 33.33], [-8.29, -1.5, 33.13], [-9.84, 6.3, 32.82], [-5.26, -1.5, 32.11], [-6.84, 6.28, 31.79], [-8.06, -0.79, 31.62], [-7.7, 1.83, 31.26], [-8.0, 5.88, 30.67], [-6.15, 0.2, 30.91]], "relaxed_positions_A": [[-5.49, 1.06, 7.2], [-7.33, 0.0, 8.67], [-7.33, 2.12, 10.13], [-5.5, 1.06, 13.13], [-7.33, 0.0, 14.59], [-7.33, 2.12, 16.05], [-5.5, 1.06, 19.05], [-7.33, 0.0, 20.52], [-7.33, 2.12, 21.98], [-5.47, 1.04, 25.0], [-7.32, -0.0, 26.45], [-7.33, 2.12, 27.89], [-7.33, 4.23, 7.2], [-9.16, 3.18, 8.67], [-9.16, 5.29, 10.13], [-7.33, 4.23, 13.13], [-9.16, 3.17, 14.59], [-9.16, 5.29, 16.05], [-7.33, 4.23, 19.05], [-9.16, 3.17, 20.52], [-9.16, 5.29, 21.98], [-7.31, 4.22, 24.94], [-9.16, 3.16, 26.38], [-9.14, 5.26, 27.85], [-1.83, 1.06, 7.2], [-3.66, 0.0, 8.67], [-3.66, 2.12, 10.13], [-1.83, 1.06, 13.13], [-3.66, 0.0, 14.59], [-3.66, 2.12, 16.05], [-1.83, 1.06, 19.05], [-3.66, 0.0, 20.52], [-3.66, 2.12, 21.98], [-1.84, 1.06, 25.0], [-3.65, -0.0, 26.5], [-3.66, 2.14, 27.93], [-3.66, 4.23, 7.2], [-5.49, 3.18, 8.67], [-5.5, 5.29, 10.13], [-3.66, 4.23, 13.13], [-5.5, 3.17, 14.59], [-5.5, 5.29, 16.05], [-3.66, 4.23, 19.05], [-5.5, 3.17, 20.52], [-5.5, 5.29, 21.98], [-3.65, 4.22, 24.96], [-5.48, 3.17, 26.43], [-5.49, 5.28, 27.89], [-5.49, 7.41, 7.2], [-7.33, 6.35, 8.67], [-5.5, -1.05, 10.13], [-5.5, 7.4, 13.13], [-7.33, 6.35, 14.59], [-5.5, -1.06, 16.05], [-5.5, 7.4, 19.05], [-7.33, 6.35, 20.52], [-5.5, -1.06, 21.98], [-5.49, 7.42, 24.98], [-7.31, 6.33, 26.41], [-5.49, -1.1, 27.91], [-7.33, -2.11, 7.2], [-9.16, -3.17, 8.67], [-9.16, -1.05, 10.13], [-7.33, -2.12, 13.13], [0.0, 0.0, 14.59], [-9.16, -1.06, 16.05], [-7.33, -2.12, 19.05], [0.0, 0.0, 20.52], [-9.16, -1.06, 21.98], [-7.32, -2.11, 24.97], [0.0, -0.0, 26.43], [-9.14, -1.06, 27.92], [-9.16, 1.06, 7.2], [-1.83, 3.18, 8.67], [-1.83, 5.29, 10.13], [-9.16, 1.06, 13.13], [-1.83, 3.17, 14.59], [-1.83, 5.29, 16.05], [-9.16, 1.06, 19.05], [-1.83, 3.17, 20.52], [-1.83, 5.29, 21.98], [-9.16, 1.03, 24.96], [-1.83, 3.17, 26.45], [-1.83, 5.31, 27.87], [-1.83, 7.41, 7.2], [-3.66, 6.35, 8.67], [-3.66, 8.46, 10.13], [-1.83, 7.4, 13.13], [-3.66, 6.35, 14.59], [-3.66, 8.46, 16.05], [-1.83, 7.4, 19.05], [-3.66, 6.35, 20.52], [-3.66, 8.46, 21.98], [-1.84, 7.41, 24.94], [-3.65, 6.34, 26.41], [-3.64, 8.44, 27.92], [-10.17, 2.15, 48.56], [-3.39, 4.89, 48.84], [-1.85, -0.5, 48.39], [-1.58, 2.1, 47.85], [-2.14, 8.76, 47.73], [-1.93, 7.03, 47.38], [-1.57, 4.52, 46.65], [-1.33, 2.8, 46.34], [-0.07, 0.05, 46.22], [-4.07, 7.97, 45.56], [-9.16, 3.19, 45.27], [-2.49, 6.27, 45.28], [-8.42, 1.28, 43.9], [-1.59, 4.4, 43.82], [-1.79, 8.04, 43.6], [-3.9, 6.41, 43.1], [-2.74, 3.68, 42.78], [-9.15, 3.06, 42.47], [-8.99, 0.34, 41.86], [-3.8, 7.13, 41.55], [-2.64, 4.4, 41.23], [-2.3, 7.0, 40.74], [-4.92, 6.39, 40.48], [-9.74, 2.09, 40.4], [-1.71, 8.73, 39.12], [-8.97, 0.2, 39.03], [-9.15, 3.83, 38.78], [-2.1, 5.37, 38.28], [-0.94, 2.64, 37.96], [-4.9, 6.25, 37.66], [-2.3, 7.76, 37.04], [-2.0, 6.09, 36.73], [-0.84, 3.36, 36.41], [-9.65, 2.8, 35.96], [-3.13, 5.36, 35.67], [-1.2, 0.02, 35.62], [-2.25, 3.48, 34.25], [-2.29, 7.64, 34.22], [-0.66, 1.78, 33.95], [-9.53, 1.25, 33.4], [-3.42, 6.96, 33.16], [-3.13, 5.24, 32.86], [-9.53, 3.78, 32.16], [-9.28, 2.04, 31.87], [-3.16, 7.66, 31.65], [-1.05, 0.74, 31.11], [-1.26, 4.76, 30.76], [-10.44, 5.48, 30.98], [-3.45, 1.09, 48.56], [-5.83, 0.65, 48.84], [-6.12, 4.79, 48.39], [-5.86, 7.39, 47.85], [-4.58, 4.53, 47.73], [-4.37, 2.79, 47.38], [-4.01, 0.29, 46.65], [-5.6, 8.09, 46.34], [-4.35, 5.34, 46.22], [-6.52, 3.74, 45.56], [-2.45, 2.13, 45.27], [-4.93, 2.04, 45.28], [-1.7, 0.22, 43.9], [-4.03, 0.17, 43.82], [-4.23, 3.81, 43.6], [-6.34, 2.18, 43.1], [-5.18, -0.55, 42.78], [-2.43, 2.0, 42.47], [-2.27, -0.72, 41.86], [-6.24, 2.9, 41.55], [-5.08, 0.17, 41.23], [-4.75, 2.77, 40.74], [-7.37, 2.16, 40.48], [-3.02, 1.03, 40.4], [-4.15, 4.5, 39.12], [-4.09, 8.67, 39.03], [-2.43, 2.77, 38.78], [-4.54, 1.14, 38.28], [-5.21, 7.93, 37.96], [-7.35, 2.02, 37.66], [-4.74, 3.53, 37.04], [-4.44, 1.86, 36.73], [-3.28, -0.87, 36.41], [-2.94, 1.73, 35.95], [-5.58, 1.13, 35.68], [-5.48, 5.31, 35.62], [-4.68, -0.73, 34.26], [-4.75, 3.42, 34.2], [-4.94, 7.07, 33.96], [-2.81, 0.17, 33.31], [-5.87, 2.75, 33.14], [-5.56, 1.03, 32.88], [-2.81, 2.71, 32.13], [-2.59, 0.97, 31.79], [-5.58, 3.44, 31.62], [-5.3, 6.05, 31.16], [-3.77, 0.57, 30.68], [-3.71, 4.42, 30.96], [-7.73, 6.38, 48.56], [-10.1, 5.94, 48.84], [-8.57, 0.56, 48.39], [-8.3, 3.16, 47.85], [-7.02, 0.3, 47.73], [-6.82, -1.44, 47.38], [-8.29, 5.58, 46.65], [-8.04, 3.86, 46.34], [-6.79, 1.11, 46.22], [-8.96, -0.49, 45.56], [-6.72, 7.42, 45.27], [-7.37, -2.19, 45.28], [-5.98, 5.51, 43.9], [-8.31, 5.46, 43.82], [-6.67, -0.42, 43.6], [-8.79, -2.05, 43.1], [-9.46, 4.74, 42.78], [-6.7, 7.29, 42.47], [-6.54, 4.57, 41.86], [-8.69, -1.33, 41.55], [-9.36, 5.46, 41.23], [-7.19, -1.46, 40.74], [-0.65, 1.1, 40.48], [-7.3, 6.32, 40.4], [-6.6, 0.27, 39.12], [-6.53, 4.43, 39.03], [-4.87, -1.46, 38.78], [-8.82, 6.43, 38.28], [-7.65, 3.7, 37.96], [-0.63, 0.97, 37.66], [-7.19, -0.7, 37.04], [-6.88, -2.37, 36.73], [-7.56, 4.42, 36.41], [-7.21, 7.02, 35.94], [-9.86, 6.43, 35.67], [-7.93, 1.09, 35.61], [-8.96, 4.56, 34.26], [-7.17, -0.8, 34.22], [-7.38, 2.85, 33.96], [-7.09, 5.46, 33.31], [-8.29, -1.49, 33.17], [-9.86, 6.31, 32.87], [-5.25, -1.5, 32.16], [-6.85, 6.29, 31.8], [-8.06, -0.79, 31.65], [-7.72, 1.82, 31.25], [-8.02, 5.92, 30.68], [-6.15, 0.2, 30.98]], "largest_force_eV_per_A": 0.045}, "notes_on_the_results": {"known_limit": "Our DFT code often warns that a k-mesh, which is shifted off Γ, lacks the crystal's symmetry. For 107 bulk crystals with that warning, the HSE06 gaps were within 0.1 eV of VASP's. Its effect on the slabs is untested. C2/c BiVO₄'s gap here, which adds spin–orbit shifts from r²SCAN in VASP to HSE06's edges at a set of k-points, is probably wider than HSE06's own. "}, "run_times": ["structure search with the learned potential PET-MAD and D3 (240 atoms): 673 s on 16 vCPUs (AMD EPYC).", "r²SCAN+rVV10 potentials and edges of a bulk crystal in our DFT code, 2 runs (3 to 12 atoms): 4 to 7 s each on 16 vCPUs (AMD EPYC).", "HSE06 band edges of a bulk crystal in our DFT code, 2 runs (3 to 12 atoms): 7 to 14 s each on 16 vCPUs (AMD EPYC, Intel Xeon).", "r²SCAN+rVV10 relaxation of a slab in our DFT code, 3 runs (96 to 240 atoms): 38 to 637 s each on 16 vCPUs (AMD EPYC).", "r²SCAN+rVV10 single point of a slab in our DFT code, 3 runs (96 to 240 atoms): 17 to 225 s each on 16 vCPUs (AMD EPYC, Intel Xeon)."]}